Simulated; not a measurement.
{"material": "R3m KBrO₃(11-20) on P6₃/mmc MoTe₂(0001)", "family": "junctions of semiconductors and insulators", "design": {"substrate": "MoTe2", "film": "KBrO3", "fit": 1}, "method": "One abrupt interface between two stoichiometric slabs in vacuum, at 0 K, with the film strained to the substrate. Indices are on the axes of each space group's standard setting. Each crystal was relaxed beforehand in r²SCAN+rVV10 in VASP. The learned potential PET-MAD ranked its faces and endings, and with D3 chose the arrangement, and but for magnetic metals and some other magnets set the film's thinning and inner displacements and each slab's far face, which DFT holds as they are. r²SCAN+rVV10 in our DFT code (PAW, 480 eV, dipole correction) relaxed up to 6 Å on each side of the interface, and the same atoms of each slab alone, for up to three pairs of endings. The values are those of the pair with the highest work of separation less the cost of its two cuts, which is the potential's less what the bare slabs gain in DFT. Band edges are those of the unstrained bulk crystals in HSE06, plus any spin–orbit shift from r²SCAN in VASP, lined up by the atoms' potentials in each slab's middle, and followed to the interface along any field there.", "check_against_measurements": {"summary": "The valence offsets were compared with published measurements on 103 pairs, whatever face was measured, and the conduction offsets on 40, many of them derived from measured gaps. They were 0.91 and 0.93 eV off (root mean square). Half of the valence offsets were within 0.38 eV, but 19 missed by over 1 eV, and the worst by 3.9 eV. Sorted afterwards, those with a face that is said to be made neutral by a partly filled plane, or with a warning of a field, did no better than predicting no change, and those with a gap of over 6 eV were about 1.2 eV off. The work and the dipole are unchecked. About a fifth of the library was added after this comparison: most of its magnets, ordered alloys and semimetals, every crystal of over 24 atoms, and those with Pr, Nd or a noble gas.", "properties": {"valence offset": {"bar": "missed, with a mean error in a change of 0.92 eV, against a bar of 0.35 and 1.76 for predicting no change", "least_change_taken_as_resolved": "0.95 eV"}, "conduction offset": {"bar": "missed, with a mean error in a change of 0.70 eV, against a bar of 0.35 and 1.42 for predicting no change", "least_change_taken_as_resolved": "0.95 eV"}}}, "warnings": ["Nothing tests how far the two crystals would react in time, or whether this interface could be grown. Other faces, endings or oxygen contents can give very different values."], "substrate": {"formula": "MoTe2", "space_group": "P6_3/mmc", "lattice_lengths_A": [3.546, 3.546, 14.239], "face": "(0001)", "cells_in_the_ending": 1, "outer_planes_before_relaxing": "Te, Mo at 1.8 Å", "on_the_relaxed_bare_face": "each element's outermost atom lies at a depth of 0.0 Å for Te and 1.8 Å for Mo", "hse06_gap_eV": 1.21, "r2scan_rvv10_gap_without_spin_orbit_coupling_eV": 0.9, "spin_orbit_coupling_included": true, "bare_ionisation_energy_eV": 5.14, "bare_electron_affinity_eV": 3.93}, "film": {"formula": "KBrO3", "space_group": "R3m", "lattice_lengths_A": [5.903, 5.903, 7.981], "face": "(11-20)", "cells_in_the_ending": 1, "outer_planes_before_relaxing": "O, KBrO at 1.3 Å, O at 2.6 Å, O at 3.0 Å", "on_the_relaxed_bare_face": "each element's outermost atom lies at a depth of 0.0 Å for O, 0.9 Å for Br and 1.2 Å for K", "note": "The lattice lengths are the unstrained crystal's, and the bare levels the strained film's.", "hse06_gap_eV": 4.78, "r2scan_rvv10_gap_without_spin_orbit_coupling_eV": 3.89, "spin_orbit_coupling_included": true, "bare_ionisation_energy_eV": 7.25, "bare_electron_affinity_eV": 2.46}, "fit": "4 cells of KBrO₃(11-20) on 10 of MoTe₂(0001), with [2-201] along [11-20], in 108.9 Å² and 260 atoms; the film is strained by +3.4% and −3.2% in the plane and +0.5% along its normal", "values": {"valence_offset_eV": -2.19, "conduction_offset_eV": 1.38, "work_of_separation_J_per_m2": 0.24, "shortest_distance_across_A": 3.24, "interface_dipole_eV": -0.09, "alignment": "straddling (type I), with the lower conduction edge in MoTe₂ and the higher valence edge in MoTe₂"}, "standard_errors": {}, "definitions": {"valence_offset_eV": "The film's valence edge less the substrate's.", "conduction_offset_eV": "The film's conduction edge less the substrate's.", "work_of_separation_J_per_m2": "The energy to part the interface into two relaxed slabs, with the film still strained.", "shortest_distance_across_A": "The shortest distance between an atom of the substrate and one of the film.", "interface_dipole_eV": "How far joining raises the film's levels against the substrate's, from where a common vacuum level puts them."}, "search": ["the learned potential PET-MAD, with D3's dispersion, relaxed 32 placings, and has a work of separation of 0.26 J/m² for this one", "MoTe₂ ends, before relaxing and in one cell of its face, in Te, Mo at 1.8 Å", "KBrO₃ ends, before relaxing and in one cell of its face, in O, KBrO at 1.3 Å, O at 2.6 Å, O at 3.0 Å"], "other_endings": [], "bonding": "shortest distance across 3.24 Å (O–Te, the film's atom first); contacts within 1.17 times their covalent radii and 0.7 Å of both atoms' shortest: K–Te 0.9 per nm² at 3.90 Å", "structure": {"cell_A": [[-7.092, 0.0, 0.0], [-1.773, -15.354, 0.0], [0.0, 0.0, 60.48]], "symbols": "Te Mo Te Te Mo Te Te Mo Te Te Mo Te Te Mo Te Te Mo Te Te Mo Te Te Mo Te Te Mo Te Te Mo Te Te Mo Te Te Mo Te Te Mo Te Te Mo Te Te Mo Te Te Mo Te Te Mo Te Te Mo Te Te Mo Te Te Mo Te Te Mo Te Te Mo Te Te Mo Te Te Mo Te Te Mo Te Te Mo Te Te Mo Te Te Mo Te Te Mo Te Te Mo Te Te Mo Te Te Mo Te Te Mo Te Te Mo Te Te Mo Te Te Mo Te Te Mo Te Te Mo Te Te Mo Te Te Mo Te O K Br O O O K Br O O O K Br O O O K Br O O O K Br O O O K Br O O O K Br O O O K Br O O O K Br O O O K Br O O O K Br O O O K Br O O O K Br O O O K Br O O O K Br O O O K Br O O O K Br O O O K Br O O O K Br O O O K Br O O O K Br O O O K Br O O O K Br O O O K Br O O O K Br O O O K Br O O O K Br O O O K Br O O", "substrate_atoms": 120, "positions_from_the_learned_potential_A": [[-5.32, -11.26, 6.51], [-7.1, -10.24, 8.3], [-5.32, -11.26, 10.09], [-7.09, -10.24, 13.57], [-5.32, -11.26, 15.37], [-7.09, -10.24, 17.16], [-5.32, -11.26, 20.69], [-7.09, -10.24, 22.49], [-5.32, -11.26, 24.28], [-7.07, -10.24, 27.78], [-5.3, -11.26, 29.57], [-7.07, -10.23, 31.37], [-1.78, -11.26, 6.51], [-3.55, -10.24, 8.3], [-1.78, -11.26, 10.09], [-3.55, -10.24, 13.57], [-1.77, -11.26, 15.37], [-3.55, -10.24, 17.16], [-1.77, -11.26, 20.69], [-3.55, -10.24, 22.49], [-1.77, -11.26, 24.28], [-3.52, -10.24, 27.78], [-1.75, -11.26, 29.58], [-3.52, -10.22, 31.35], [-3.55, -8.19, 6.51], [-5.33, -7.16, 8.3], [-3.55, -8.19, 10.09], [-5.32, -7.17, 13.57], [-3.55, -8.19, 15.37], [-5.32, -7.17, 17.16], [-3.55, -8.19, 20.69], [-5.32, -7.17, 22.49], [-3.55, -8.19, 24.28], [-5.31, -7.17, 27.76], [-3.54, -8.18, 29.56], [-5.3, -7.15, 31.36], [-5.32, -5.12, 6.51], [-7.1, -4.09, 8.3], [-5.32, -5.12, 10.09], [-7.09, -4.09, 13.57], [-5.32, -5.12, 15.37], [-7.09, -4.09, 17.16], [-5.32, -5.12, 20.69], [-7.09, -4.09, 22.49], [-5.32, -5.12, 24.28], [-7.07, -4.1, 27.74], [-5.3, -5.11, 29.55], [-7.09, -4.09, 31.31], [-7.1, -8.19, 6.51], [-1.78, -7.16, 8.3], [-7.1, -8.19, 10.09], [-1.77, -7.17, 13.57], [-7.09, -8.19, 15.37], [-1.77, -7.17, 17.16], [-7.09, -8.19, 20.69], [-1.77, -7.17, 22.49], [-7.09, -8.19, 24.28], [-1.76, -7.18, 27.76], [-7.08, -8.19, 29.57], [-1.77, -7.14, 31.33], [-1.78, -5.12, 6.51], [-3.55, -4.09, 8.3], [-1.78, -5.12, 10.09], [-3.55, -4.09, 13.57], [-1.77, -5.12, 15.37], [-3.55, -4.09, 17.16], [-1.77, -5.12, 20.69], [-3.55, -4.09, 22.49], [-1.77, -5.12, 24.28], [-3.54, -4.09, 27.74], [-1.77, -5.11, 29.52], [-3.53, -4.09, 31.33], [-3.55, -2.05, 6.51], [-5.33, -1.02, 8.3], [-3.55, -2.05, 10.09], [-5.32, -1.02, 13.57], [-3.55, -2.05, 15.37], [-5.32, -1.02, 17.16], [-3.55, -2.05, 20.69], [-5.32, -1.02, 22.49], [-3.55, -2.05, 24.28], [-5.29, -1.01, 27.74], [-3.53, -2.05, 29.54], [-5.3, -1.04, 31.33], [-7.1, -2.05, 6.51], [-1.78, -1.02, 8.3], [-7.1, -2.05, 10.09], [-1.77, -1.02, 13.57], [-7.09, -2.05, 15.37], [-1.77, -1.02, 17.16], [-7.09, -2.05, 20.69], [-1.77, -1.02, 22.49], [-7.09, -2.05, 24.28], [-1.76, -1.01, 27.74], [-7.07, -2.05, 29.52], [-1.74, -1.04, 31.33], [-3.55, -14.33, 6.51], [-5.33, -13.31, 8.3], [-3.55, -14.33, 10.09], [-5.32, -13.31, 13.57], [-3.55, -14.33, 15.37], [-5.32, -13.31, 17.16], [-3.55, -14.33, 20.69], [-5.32, -13.31, 22.49], [-3.55, -14.33, 24.28], [-5.29, -13.3, 27.77], [-3.52, -14.33, 29.56], [-5.29, -13.32, 31.36], [-7.1, -14.33, 6.51], [-1.78, -13.31, 8.3], [-7.1, -14.33, 10.09], [-1.77, -13.31, 13.57], [-7.09, -14.33, 15.37], [-1.77, -13.31, 17.16], [-7.09, -14.33, 20.69], [-1.77, -13.31, 22.49], [-7.09, -14.33, 24.28], [-1.75, -13.3, 27.77], [-7.06, -14.33, 29.55], [-1.74, -13.32, 31.35], [-7.72, -8.4, 53.97], [-7.67, -10.98, 52.78], [-1.73, -7.52, 53.09], [-3.05, -8.51, 52.93], [-1.05, -7.5, 51.57], [-3.42, -5.66, 51.28], [-3.1, -9.0, 49.99], [-6.59, -9.13, 49.96], [-7.73, -10.35, 49.96], [-3.42, -5.66, 48.64], [-0.98, -7.58, 48.32], [-7.74, -10.86, 47.0], [-1.91, -7.15, 47.0], [-3.13, -8.3, 47.0], [-0.98, -7.58, 45.68], [-3.42, -5.66, 45.35], [-3.09, -8.94, 44.03], [-6.56, -9.07, 44.03], [-7.79, -10.22, 44.03], [-3.42, -5.66, 42.71], [-0.98, -7.58, 42.39], [-7.74, -10.86, 41.06], [-1.91, -7.15, 41.06], [-3.13, -8.3, 41.06], [-0.98, -7.58, 39.74], [-3.42, -5.66, 39.42], [-3.1, -8.98, 38.14], [-6.59, -9.11, 38.1], [-7.73, -10.33, 38.08], [-3.41, -5.62, 36.78], [-1.08, -7.47, 36.53], [-7.69, -10.94, 35.32], [-1.72, -7.49, 35.0], [-3.03, -8.5, 35.09], [-7.66, -8.35, 34.14], [-2.84, -12.23, 53.97], [-2.79, -14.82, 52.78], [-3.94, -11.36, 53.09], [-5.27, -12.35, 52.93], [-3.27, -11.34, 51.57], [-5.64, -9.5, 51.28], [-5.31, -12.84, 49.99], [-1.71, -12.97, 49.96], [-2.86, -14.19, 49.96], [-5.64, -9.5, 48.64], [-3.2, -11.41, 48.32], [-2.87, -14.7, 47.0], [-4.13, -10.99, 47.0], [-5.35, -12.13, 47.0], [-3.2, -11.42, 45.68], [-5.64, -9.5, 45.35], [-5.31, -12.78, 44.03], [-1.69, -12.91, 44.03], [-2.91, -14.05, 44.03], [-5.64, -9.5, 42.71], [-3.2, -11.41, 42.39], [-2.87, -14.7, 41.06], [-4.13, -10.99, 41.06], [-5.35, -12.13, 41.06], [-3.2, -11.42, 39.74], [-5.64, -9.5, 39.42], [-5.32, -12.81, 38.14], [-1.72, -12.95, 38.11], [-2.87, -14.17, 38.09], [-5.64, -9.47, 36.78], [-3.3, -11.31, 36.53], [-2.83, -14.76, 35.31], [-4.01, -11.28, 35.03], [-5.31, -12.31, 35.15], [-2.9, -12.12, 34.09], [-3.29, -0.72, 53.97], [-3.24, -3.3, 52.78], [-6.16, -15.2, 53.09], [-5.71, -0.83, 52.93], [-5.48, -15.18, 51.57], [-7.85, -13.34, 51.28], [-5.76, -1.32, 49.99], [-2.16, -1.46, 49.96], [-3.3, -2.67, 49.96], [-7.86, -13.34, 48.64], [-5.42, -15.25, 48.32], [-3.31, -3.18, 47.0], [-6.34, -14.83, 47.0], [-5.79, -0.62, 47.0], [-5.42, -15.26, 45.68], [-7.85, -13.33, 45.35], [-5.75, -1.26, 44.03], [-2.13, -1.39, 44.03], [-3.35, -2.54, 44.03], [-7.86, -13.34, 42.71], [-5.42, -15.25, 42.39], [-3.31, -3.18, 41.06], [-6.34, -14.83, 41.06], [-5.79, -0.62, 41.06], [-5.42, -15.26, 39.74], [-7.85, -13.33, 39.42], [-5.76, -1.3, 38.13], [-2.16, -1.43, 38.11], [-3.3, -2.65, 38.09], [-7.87, -13.31, 36.77], [-5.53, -15.14, 36.53], [-3.19, -3.25, 35.31], [-6.24, -15.1, 35.03], [-5.76, -0.78, 35.12], [-3.34, -0.55, 34.08], [-5.5, -4.56, 53.97], [-5.45, -7.14, 52.78], [-6.6, -3.68, 53.09], [-0.84, -4.67, 52.93], [-5.92, -3.66, 51.57], [-1.2, -1.83, 51.28], [-0.88, -5.16, 49.99], [-4.37, -5.29, 49.96], [-5.52, -6.51, 49.96], [-1.21, -1.82, 48.64], [-5.86, -3.74, 48.32], [-5.53, -7.02, 47.0], [-6.79, -3.31, 47.0], [-0.92, -4.46, 47.0], [-5.86, -3.74, 45.68], [-1.21, -1.82, 45.35], [-0.87, -5.1, 44.03], [-4.35, -5.23, 44.03], [-5.57, -6.38, 44.03], [-1.21, -1.82, 42.71], [-5.86, -3.74, 42.39], [-5.53, -7.02, 41.06], [-6.79, -3.31, 41.06], [-0.92, -4.46, 41.06], [-5.86, -3.74, 39.74], [-1.21, -1.82, 39.42], [-0.87, -5.15, 38.13], [-4.36, -5.27, 38.1], [-5.51, -6.5, 38.07], [-1.21, -1.79, 36.77], [-5.96, -3.62, 36.53], [-5.41, -7.11, 35.31], [-6.59, -3.64, 35.0], [-0.81, -4.67, 35.07], [-5.43, -4.47, 34.14]], "relaxed_positions_A": [[-5.32, -11.26, 6.51], [-7.1, -10.24, 8.3], [-5.32, -11.26, 10.09], [-7.09, -10.24, 13.57], [-5.32, -11.26, 15.37], [-7.09, -10.24, 17.16], [-5.32, -11.26, 20.69], [-7.09, -10.24, 22.49], [-5.32, -11.26, 24.28], [-7.09, -10.24, 27.8], [-5.31, -11.26, 29.59], [-7.08, -10.23, 31.39], [-1.78, -11.26, 6.51], [-3.55, -10.24, 8.3], [-1.78, -11.26, 10.09], [-3.55, -10.24, 13.57], [-1.77, -11.26, 15.37], [-3.55, -10.24, 17.16], [-1.77, -11.26, 20.69], [-3.55, -10.24, 22.49], [-1.77, -11.26, 24.28], [-3.54, -10.24, 27.79], [-1.76, -11.26, 29.6], [-3.54, -10.21, 31.37], [-3.55, -8.19, 6.51], [-5.33, -7.16, 8.3], [-3.55, -8.19, 10.09], [-5.32, -7.17, 13.57], [-3.55, -8.19, 15.37], [-5.32, -7.17, 17.16], [-3.55, -8.19, 20.69], [-5.32, -7.17, 22.49], [-3.55, -8.19, 24.28], [-5.33, -7.17, 27.78], [-3.55, -8.18, 29.57], [-5.32, -7.15, 31.37], [-5.32, -5.12, 6.51], [-7.1, -4.09, 8.3], [-5.32, -5.12, 10.09], [-7.09, -4.09, 13.57], [-5.32, -5.12, 15.37], [-7.09, -4.09, 17.16], [-5.32, -5.12, 20.69], [-7.09, -4.09, 22.49], [-5.32, -5.12, 24.28], [-7.08, -4.1, 27.75], [-5.32, -5.11, 29.56], [-7.11, -4.08, 31.32], [-7.1, -8.19, 6.51], [-1.78, -7.16, 8.3], [-7.1, -8.19, 10.09], [-1.77, -7.17, 13.57], [-7.09, -8.19, 15.37], [-1.77, -7.17, 17.16], [-7.09, -8.19, 20.69], [-1.77, -7.17, 22.49], [-7.09, -8.19, 24.28], [-1.77, -7.18, 27.77], [-7.09, -8.18, 29.59], [-1.79, -7.13, 31.34], [-1.78, -5.12, 6.51], [-3.55, -4.09, 8.3], [-1.78, -5.12, 10.09], [-3.55, -4.09, 13.57], [-1.77, -5.12, 15.37], [-3.55, -4.09, 17.16], [-1.77, -5.12, 20.69], [-3.55, -4.09, 22.49], [-1.77, -5.12, 24.28], [-3.55, -4.09, 27.76], [-1.78, -5.11, 29.53], [-3.53, -4.09, 31.35], [-3.55, -2.05, 6.51], [-5.33, -1.02, 8.3], [-3.55, -2.05, 10.09], [-5.32, -1.02, 13.57], [-3.55, -2.05, 15.37], [-5.32, -1.02, 17.16], [-3.55, -2.05, 20.69], [-5.32, -1.02, 22.49], [-3.55, -2.05, 24.28], [-5.3, -1.01, 27.75], [-3.54, -2.04, 29.56], [-5.32, -1.04, 31.34], [-7.1, -2.05, 6.51], [-1.78, -1.02, 8.3], [-7.1, -2.05, 10.09], [-1.77, -1.02, 13.57], [-7.09, -2.05, 15.37], [-1.77, -1.02, 17.16], [-7.09, -2.05, 20.69], [-1.77, -1.02, 22.49], [-7.09, -2.05, 24.28], [-1.77, -1.0, 27.76], [-7.08, -2.04, 29.53], [-1.74, -1.04, 31.34], [-3.55, -14.33, 6.51], [-5.33, -13.31, 8.3], [-3.55, -14.33, 10.09], [-5.32, -13.31, 13.57], [-3.55, -14.33, 15.37], [-5.32, -13.31, 17.16], [-3.55, -14.33, 20.69], [-5.32, -13.31, 22.49], [-3.55, -14.33, 24.28], [-5.3, -13.29, 27.78], [-3.53, -14.33, 29.58], [-5.31, -13.31, 31.38], [-7.1, -14.33, 6.51], [-1.78, -13.31, 8.3], [-7.1, -14.33, 10.09], [-1.77, -13.31, 13.57], [-7.09, -14.33, 15.37], [-1.77, -13.31, 17.16], [-7.09, -14.33, 20.69], [-1.77, -13.31, 22.49], [-7.09, -14.33, 24.28], [-1.76, -13.29, 27.79], [-7.07, -14.33, 29.56], [-1.74, -13.32, 31.37], [-7.71, -8.39, 53.94], [-7.66, -10.98, 52.75], [-1.72, -7.52, 53.06], [-3.04, -8.51, 52.9], [-1.04, -7.5, 51.54], [-3.41, -5.66, 51.25], [-3.09, -9.0, 49.96], [-6.58, -9.13, 49.93], [-7.72, -10.35, 49.93], [-3.41, -5.66, 48.61], [-0.97, -7.57, 48.29], [-7.73, -10.86, 46.97], [-1.9, -7.15, 46.97], [-3.12, -8.29, 46.97], [-0.98, -7.58, 45.64], [-3.41, -5.65, 45.32], [-3.08, -8.94, 44.0], [-6.55, -9.07, 44.0], [-7.78, -10.21, 44.0], [-3.41, -5.66, 42.68], [-0.97, -7.57, 42.35], [-7.73, -10.86, 41.03], [-1.9, -7.15, 41.03], [-3.12, -8.29, 41.03], [-0.98, -7.58, 39.71], [-3.41, -5.65, 39.39], [-3.1, -8.96, 38.1], [-6.58, -9.11, 38.08], [-7.72, -10.33, 38.06], [-3.41, -5.61, 36.75], [-1.08, -7.48, 36.59], [-7.7, -10.94, 35.27], [-1.71, -7.5, 35.05], [-3.0, -8.54, 35.14], [-7.64, -8.33, 34.2], [-2.83, -12.23, 53.94], [-2.78, -14.81, 52.75], [-3.93, -11.36, 53.06], [-5.26, -12.35, 52.9], [-3.26, -11.34, 51.54], [-5.63, -9.5, 51.25], [-5.3, -12.83, 49.96], [-1.7, -12.97, 49.93], [-2.85, -14.18, 49.93], [-5.63, -9.5, 48.61], [-3.19, -11.41, 48.29], [-2.86, -14.69, 46.97], [-4.12, -10.99, 46.97], [-5.34, -12.13, 46.97], [-3.19, -11.42, 45.64], [-5.63, -9.49, 45.32], [-5.3, -12.77, 44.0], [-1.68, -12.91, 44.0], [-2.9, -14.05, 44.0], [-5.63, -9.5, 42.68], [-3.19, -11.41, 42.35], [-2.86, -14.69, 41.03], [-4.12, -10.99, 41.03], [-5.34, -12.13, 41.03], [-3.19, -11.42, 39.71], [-5.63, -9.49, 39.39], [-5.33, -12.8, 38.1], [-1.72, -12.95, 38.08], [-2.86, -14.17, 38.08], [-5.63, -9.46, 36.75], [-3.3, -11.32, 36.57], [-2.82, -14.76, 35.26], [-4.02, -11.3, 35.07], [-5.31, -12.33, 35.21], [-2.91, -12.12, 34.14], [-3.28, -0.71, 53.94], [-3.23, -3.3, 52.75], [-6.15, -15.19, 53.06], [-5.7, -0.83, 52.9], [-5.47, -15.17, 51.54], [-7.84, -13.34, 51.25], [-5.75, -1.32, 49.96], [-2.15, -1.45, 49.93], [-3.29, -2.67, 49.93], [-7.85, -13.33, 48.61], [-5.41, -15.25, 48.29], [-3.3, -3.18, 46.97], [-6.33, -14.82, 46.97], [-5.78, -0.62, 46.97], [-5.41, -15.25, 45.64], [-7.84, -13.33, 45.32], [-5.74, -1.26, 44.0], [-2.12, -1.39, 44.0], [-3.34, -2.54, 44.0], [-7.85, -13.33, 42.68], [-5.41, -15.25, 42.35], [-3.3, -3.18, 41.03], [-6.33, -14.82, 41.03], [-5.78, -0.62, 41.03], [-5.41, -15.25, 39.71], [-7.84, -13.33, 39.39], [-5.77, -1.28, 38.09], [-2.15, -1.43, 38.08], [-3.29, -2.65, 38.07], [-7.87, -13.31, 36.75], [-5.52, -15.14, 36.57], [-3.18, -3.24, 35.26], [-6.24, -15.12, 35.07], [-5.74, -0.82, 35.2], [-3.34, -0.55, 34.13], [-5.49, -4.55, 53.94], [-5.44, -7.14, 52.75], [-6.59, -3.68, 53.06], [-0.83, -4.67, 52.9], [-5.92, -3.66, 51.54], [-1.19, -1.82, 51.25], [-0.87, -5.16, 49.96], [-4.36, -5.29, 49.93], [-5.51, -6.51, 49.93], [-1.2, -1.82, 48.61], [-5.85, -3.73, 48.29], [-5.52, -7.02, 46.97], [-6.78, -3.31, 46.97], [-0.91, -4.45, 46.97], [-5.85, -3.74, 45.64], [-1.2, -1.82, 45.32], [-0.86, -5.1, 44.0], [-4.34, -5.23, 44.0], [-5.56, -6.37, 44.0], [-1.2, -1.82, 42.68], [-5.85, -3.73, 42.35], [-5.52, -7.02, 41.03], [-6.78, -3.31, 41.03], [-0.91, -4.45, 41.03], [-5.85, -3.74, 39.71], [-1.2, -1.82, 39.39], [-0.88, -5.13, 38.09], [-4.36, -5.27, 38.07], [-5.5, -6.49, 38.05], [-1.21, -1.78, 36.75], [-5.95, -3.62, 36.57], [-5.39, -7.11, 35.27], [-6.59, -3.66, 35.04], [-0.79, -4.7, 35.15], [-5.43, -4.48, 34.19]], "largest_force_eV_per_A": 0.046}, "run_times": ["structure search with the learned potential PET-MAD and D3 (260 atoms): 645 s on 16 vCPUs (AMD EPYC).", "r²SCAN+rVV10 potentials and edges of a bulk crystal in our DFT code, 2 runs (5 to 6 atoms): 4 to 6 s each on 16 vCPUs (AMD EPYC).", "HSE06 band edges of a bulk crystal in our DFT code, 2 runs (5 to 6 atoms): 13 to 31 s each on 16 vCPUs (AMD EPYC, Intel Xeon).", "r²SCAN+rVV10 relaxation of a slab in our DFT code, 3 runs (120 to 260 atoms): 81 to 754 s each on 16 vCPUs (AMD EPYC, Intel Xeon).", "r²SCAN+rVV10 single point of a slab in our DFT code (260 atoms): 447 s on 60 vCPUs (Intel Xeon).", "r²SCAN+rVV10 single point of a slab in our DFT code, 2 runs (120 to 140 atoms): 294 to 403 s each on 16 vCPUs (Intel Xeon)."]}